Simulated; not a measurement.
{"series": "The cleavage of diamond-cubic crystals on (1 1 1), with Sb on their sites, 1 in 4 cells", "what_changes": "the crystal", "about": "These values are gathered from the members' own records, and the series may have further members that aren't given here. A pair of members is compared in the methods that have both. The methods disagree on it if two put it in opposite orders, each by more than any stated margin, and it's otherwise too close to tell if one is within that margin. Signs are counted likewise. A percentage is null where the mean size is within the margin. Agreement between methods doesn't show that they're right.", "quantities": [{"quantity": "the change in the relaxed work of separation, in eV for each guest"}, {"quantity": "the change in the peak of the rigid traction, in per cent", "methods_and_checks": ["The work of separation is the energy to part the crystal at a cut, per unit area, and so is the sum of the two new faces' energies. The rigid one moves the two sides apart with no atom relaxed, and the traction is its slope with the opening. The relaxed work's change for each guest is the guest's energy on the new face less that in the crystal, which is the segregation energy in Rice and Wang's theory of embrittlement. A negative one weakens the crystal. The number of guests is fixed, as in a fast fracture, and every cell is neutral. r²SCAN relaxed a member in VASP 6.6.1 (a patched build), and any other functional is a single point on its structures, strained to its own lattice but for HSE06 and r²SCAN+rVV10. Values of this sort haven't been checked against measurements."], "agreement": {"margin": 1.0, "all methods": {"on_each_pair's_order": {"agree": 1, "disagree": 0}}, "PBEsol against r2SCAN": {"on_each_pair's_order": {"agree": 1, "disagree": 0}, "mean_difference": 2.65, "mean_absolute_difference_as_percent_of_the_mean_size": 16.6}, "r2SCAN+rVV10 against r2SCAN": {"on_each_pair's_order": {"agree": 1, "disagree": 0}, "mean_difference": 0.95, "mean_absolute_difference_as_percent_of_the_mean_size": 6.0}}}]}